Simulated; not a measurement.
{"property": "segregation of a dopant, solute or vacancy to a planar fault", "host": "Si", "host_structure": "diamond-cubic", "fault": "intrinsic stacking fault on (1 1 1)", "guest": "Pb on a site of Si, neutral", "series": ["Guests on sites of Si at the intrinsic stacking fault on (1 1 1) in diamond-cubic Si"], "definition": "A segregation energy is that of the cell with the guest at a site, less that with it at the reference, 12.2 Å from the fault's middle. A negative one means that the fault binds the guest. The record is for this charge alone, which needn't be the stable one.", "method": "r²SCAN in VASP 6.6.1, with plane waves and PAW, in a fixed periodic cell of 192 sites, in which the faults lie 25 Å apart and the guest 13.3 Å from its images. The learned potential PET-MAD, which knows no charge, relaxed 24 starts, with the guest or its neighbours pushed off each site. r²SCAN relaxed every atom, from each ideal site, shaken and without symmetry. It took the PAW files Si and Pb_d, and our own optimiser moved the atoms. Any Bader charges are critic2's, on VASP's grid, and any moments are within the PAW spheres. The plane waves had a cutoff of 350 eV, with Gaussian smearing of 0.01 eV, and energies are taken to zero width. The k-mesh was 2×2×1, shifted off Γ. Each final structure was run with and without spin, unless it had closed shells and a gap of over 0.4 eV, and the lower state kept. HSE06 and PBEsol repeated the main sites as single points on r²SCAN's structures, at 350 and 350 eV. The structures were scaled by 0.999 for PBEsol, which brings the pure host to that functional's own volume. HSE06 began from r²SCAN's spin, at the one k-point (¼, ¼, ¼) and with a coarser grid for the orbitals, and its energies add r²SCAN's change from those to its own mesh and grid. There is no spin–orbit coupling, and no vibration or temperature. Neighbours are listed out to 2.87 Å, or to 1.22 times the nearest one's distance if that is more. The clean fault's and the perfect crystal's values are from smaller cells, with their own meshes and cutoffs.", "known_errors": "No segregation energy has been checked against a measurement. Wider or longer cells moved ten guests' energies by 0.003 eV (3%) on average, and at most by 0.019. A search with about three times the starts, and harder shakes, changed one of 32 cases drawn at random by over 0.01 eV: an interstitial H, by 0.08. None of those guests had a lone pair. Any checks and tests that are quoted were made in another program, our DFT code, on like cells. On 33 cases in semiconductors, the two programs' segregation energies differed on average by 0.005 eV (2%) in r²SCAN and 0.004 (2%) in HSE06, and at most by 0.04 of 1.5 eV.", "segregation_energy_on_the_site_nearest_the_fault's_middle_eV": {"r2SCAN": -0.091, "HSE06": -0.081, "PBEsol": -0.08}, "agreement": "The methods agree on the sign. They span 0.011, or 13% of their mean size.", "sites": [{"height_ang": -0.4, "segregation_energy_eV": {"r2SCAN": -0.091, "HSE06": -0.081, "PBEsol": -0.08}, "r2SCAN": {"without_the_guest": {"stacking": "hexagonal", "neighbours_ang": "3 Si at 2.358, 1 Si at 2.372"}, "neighbours_ang": "4 Si at 2.585", "move_off_the_site_ang": 0.02, "bader_charge_e": -0.1, "gap_on_a_mesh_that_misses_the_band_edges_eV": 0.96}}, {"height_ang": -2.77, "segregation_energy_eV": {"r2SCAN": -0.067, "HSE06": -0.062, "PBEsol": -0.061}, "r2SCAN": {"without_the_guest": {"stacking": "hexagonal", "neighbours_ang": "3 Si at 2.357, 1 Si at 2.372"}, "neighbours_ang": "3 Si at 2.576, 1 Si at 2.586", "move_off_the_site_ang": 0.0, "bader_charge_e": -0.2, "gap_on_a_mesh_that_misses_the_band_edges_eV": 0.98}}, {"height_ang": -3.56, "segregation_energy_eV": {"r2SCAN": -0.016}, "r2SCAN": {"without_the_guest": {"stacking": "cubic", "neighbours_ang": "4 Si at 2.356"}, "neighbours_ang": "1 Si at 2.573, 3 Si at 2.580", "move_off_the_site_ang": 0.02, "bader_charge_e": -0.1, "gap_on_a_mesh_that_misses_the_band_edges_eV": 0.96}}, {"height_ang": -5.91, "segregation_energy_eV": {"r2SCAN": 0.007}, "r2SCAN": {"without_the_guest": {"stacking": "cubic", "neighbours_ang": "4 Si at 2.355"}, "neighbours_ang": "4 Si at 2.572", "move_off_the_site_ang": 0.01, "bader_charge_e": -0.2, "gap_on_a_mesh_that_misses_the_band_edges_eV": 0.99}}, {"height_ang": -9.84, "segregation_energy_eV": {"r2SCAN": 0.0}, "r2SCAN": {"without_the_guest": {"stacking": "cubic", "neighbours_ang": "4 Si at 2.355"}, "neighbours_ang": "4 Si at 2.574", "move_off_the_site_ang": 0.0, "bader_charge_e": -0.2, "gap_on_a_mesh_that_misses_the_band_edges_eV": 1.0}}, {"height_ang": -12.19, "role": "the reference", "stands_at_eV": 0.0, "r2SCAN": {"without_the_guest": {"stacking": "cubic", "neighbours_ang": "4 Si at 2.355"}, "neighbours_ang": "4 Si at 2.574", "move_off_the_site_ang": 0.0, "bader_charge_e": -0.2, "gap_on_a_mesh_that_misses_the_band_edges_eV": 1.0}}], "change_in_the_fault's_energy_for_each_percent_of_those_sites_mJ_per_m2": {"about": "It's an estimate for dilute guests spread at random, with no segregation. One part sums the energies on the 8 atomic planes of Si nearest the fault, and is uncertain by about 0.5, from the reference alone. The other is from the fault's own stress, as each per cent changes the lattice by +0.234%, taken as alike along all axes.", "r2SCAN": -1.2, "its_parts": {"from_the_sites": -4.2, "from_the_lattice": 2.9}}, "relaxation_volume_at_the_reference_from_the_cell's_pressure_r2SCAN_ang3": 14.2, "clean_fault_r2SCAN": {"energy_mJ_per_m2": 55.2, "expansion_along_the_normal_ang": 0.042, "volume_for_each_site_ang3": 20.16}, "perfect_crystal_r2SCAN": {"space_group": "Fd-3m (227)", "unstrained_cell_to_which_the_indices_refer": {"a_ang": 5.44, "b_ang": 5.44, "c_ang": 5.44, "alpha": 90.0, "beta": 90.0, "gamma": 90.0}, "bulk_modulus_at_fixed_shape_and_sites_GPa": 98, "unstrained_gap_on_its_own_denser_mesh_eV": 0.78}, "structures_r2SCAN": {"about": "The atoms are those nearest the guest, in Å from it, with z along the fault's normal.", "cell_ang": [[11.54, -6.663, 0.0], [0.0, 13.325, 0.0], [0.0, 0.0, 25.168]], "at_a_height_of_-0.4_ang": ["Pb 0.000 0.000 0.000", "Si 2.102 1.213 0.887", "Si 0.001 -2.427 0.888", "Si -2.101 1.214 0.887", "Si 0.001 0.000 -2.586", "Si -1.944 -3.381 0.026", "Si -3.900 0.006 0.025", "Si -1.955 3.375 0.025", "Si 1.957 3.374 0.026", "Si 3.901 0.007 0.026", "Si 1.946 -3.381 0.025", "Si 1.952 1.126 -3.188", "Si 0.000 -2.253 -3.188", "Si -1.951 1.126 -3.188", "Si -1.949 1.125 3.230", "Si 1.951 1.125 3.231", "Si 0.001 -2.252 3.230", "Si 0.001 0.000 3.955"], "at_the_reference": ["Pb 0.000 0.000 0.000", "Si 0.000 -2.425 -0.862", "Si 2.100 1.213 -0.862", "Si -2.100 1.212 -0.863", "Si 0.000 0.000 2.576", "Si 1.953 3.374 -0.004", "Si 3.898 0.005 -0.004", "Si -1.945 -3.377 -0.004", "Si 1.946 -3.378 -0.003", "Si -3.898 0.005 -0.003", "Si -1.953 3.373 -0.003", "Si -1.949 -1.125 3.189", "Si 1.950 -1.125 3.188", "Si 0.000 2.251 3.188", "Si 1.954 1.128 -3.188", "Si 0.001 -2.256 -3.188", "Si -1.954 1.128 -3.189"]}, "run_times": ["r²SCAN relaxation of the perfect crystal, in VASP (2 atoms): 40 s on 16 vCPUs (AMD EPYC).", "r²SCAN relaxation of a fault, with single points of it and of the perfect crystal, in VASP (16 atoms): 158 s on 32 vCPUs (AMD EPYC).", "a search of a guest's sites and forms on the learned potential PET-MAD (192 atoms): 97 s on 16 vCPUs (AMD EPYC).", "r²SCAN runs of the wide cell without a guest, in VASP, 2 runs (192 atoms): 394 to 1,831 s each on 32 vCPUs (AMD EPYC).", "r²SCAN relaxation and single point of a guest at one site, in VASP, 6 runs (192 atoms): 1,185 to 1,407 s each on 32 vCPUs (AMD EPYC, Intel Xeon).", "HSE06 single points on r²SCAN's structures, in VASP, 3 runs (192 atoms): 970 to 1,313 s each on 32 vCPUs (AMD EPYC, Intel Xeon).", "PBEsol search for the perfect crystal's volume, in VASP (2 atoms): 10 s on 16 vCPUs (Intel Xeon).", "PBEsol single points on r²SCAN's structures, in VASP, 3 runs (192 atoms): 175 to 189 s each on 32 vCPUs (AMD EPYC)."]}